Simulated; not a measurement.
{"formula": "Sr3Sc2IrO9", "space_group": "P-3m1", "property": "magnetic ground state among collinear orders", "method": {"name": "r²SCAN", "program": "dft", "known_error": "On insulators without a U in our tests, it told rightly whether a magnet has a net moment or is an antiferromagnet in 124 of 135, missed measured ordered moments by 0.4 μB on average, and gave an order to 9 of 22 that really have none. Its competing phases and elements may have used one too. Put on one zero, their energies agreed within 0.13 meV per atom in nine of ten, but about one magnetic run in fifty ended in another state."}, "notes": ["The moments are spins alone, and a site's is that within a sphere whose radius is about 0.4 of its atom's shortest bond. That holds only a third to three quarters of a 4d or 5d ion's spin.", "A label such as O2 counts that element's sites, in the structure's order.", "The values with spin–orbit coupling rest on a further run, with no atom moved and the spins started along c. All the others leave it out.", "With spin–orbit coupling a gap in r²SCAN is usually too narrow, so it needn't be nearer the real one than the gap without.", "The magnetic orders were compared without spin–orbit coupling, which is strong on Ir, and can change which is lowest."], "caution": "Some of these results are doubtful; see the notes after them.", "structure": {"cell": {"a": 5.705, "c": 6.979}, "sites": [["Sr", "1a", 0, 0, 0], ["Sr", "2d", "1/3", "2/3", 0.3161], ["Sc", "2d", "1/3", "2/3", 0.8386], ["Ir", "1b", 0, 0, 0.5], ["O", "3e", 0.5, 0, 0], ["O", "6i", 0.1591, 0.8409, 0.6572]], "relaxed_in": "r²SCAN", "starting_structure": "a guess, made by putting other elements into another crystal's structure, and relaxing or resizing it with learned potentials"}, "values": {"magnetic_order": "antiferromagnetic", "kind_of_order_is_decided_in_this_method": true, "net_moment_μB_per_formula_unit": 0.0, "site_moments_μB": {"Ir": [1.12, -1.12], "O2": [0.16, -0.16]}, "with_spin_orbit": {"sizes_of_spin_moments_μB": {"Ir": 1.06, "O": {"from": 0.0, "to": 0.15}}}, "without_it_on_the_same_k_points": {"sizes_of_spin_moments_μB": {"Ir": 1.12, "O": {"from": 0.0, "to": 0.16}}}, "list_of_orders": [{"order": "the ground state's order (spins opposed in 2/3 of the Ir–Ir pairs at 5.70 Å and none at 6.98 Å)", "energy_meV_per_magnetic_atom": -58}, {"order": "spins opposed in 2/3 of the Ir–Ir pairs at 5.70 Å and all at 6.98 Å", "energy_meV_per_magnetic_atom": -56}, {"order": "spins opposed in none of the Ir–Ir pairs at 5.70 Å and all at 6.98 Å", "energy_meV_per_magnetic_atom": -5.2}, {"order": "parallel spins", "energy_meV_per_magnetic_atom": 0}]}, "ground_state": {"method": "r²SCAN", "program": "dft", "energy_above_hull_meV_per_atom": 0}, "notes_on_the_results": {"notes": ["By their coarse meshes of k-points, the list's energies can be several meV off.", "Spins are opposed in 2/3 of the Ir–Ir pairs at 5.70 Å and in none at 6.98 Å. The spins form alternating (100) layers, 4.9 Å apart.", "This is the lowest state found from five collinear starts. The list's distances and energies, per Ir, are from rougher runs with fewer k-points, on the structure relaxed from parallel spins. With the full k-points, and relaxed only where that promised a gain, this state lies 58 meV per Ir below parallel spins. Relaxing this order promised next to no gain, so its structure is the one to which the parallel start relaxed. The list leaves out the state without moments, which lies at +461.", "Without a U, the gap in r²SCAN of a compound with moments on an open d shell can be several times too narrow."]}}